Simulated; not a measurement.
{"formula": "Ag3SeAt", "space_group": "P2_1", "property": "orbital make-up of the electronic states", "method": {"name": "r²SCAN+rVV10, with Löwdin's projections of the states", "program": "our DFT code", "known_error": "In our tests on 61 crystals, our DFT code and VASP agreed within 0.05 eV on a centre and 1 point on a share nine times in ten, but another choice of orbitals often changes a share by 10 to 60% of itself, and typically moves a centre by 0.1 eV, or by 0.3 for an early metal's d and 0.7 for a metal's p."}, "notes": ["Our DFT code projects the states on free atoms' orbitals, made orthogonal by Löwdin's method, and our own script averages over energy, so counts and shares are approximate.", "A shell's centre is the mean energy of the middle 80% of its filled states, over all its element's atoms, and its marks are the means around their 10% and 90% points. Its count includes its share of the bonds, so a formally empty shell has one too.", "Energies are from the valence-band top, and states are counted down to −12 eV, or −17 for Se 4p and At 6p. A shell may have gaps between its marks, so its centre is a mean and needn't be a level. Weight in a distant band can pull a mark far out, and the centre too.", "The shares of the highest filled and the lowest empty state are means over any states that are degenerate with them. Those within 0.3 eV can differ, since a flatter band nearby can outweigh that state.", "These states are calculated without spin–orbit coupling, which would split At 6p and Se 4p, and could mix or swap the make-up of the band edges.", "The remaining notes are on the crystal's structure and ground state.", "Nearly all the compounds of At from which the hull is built are copies of like elements' compounds, so a missing competing phase is likelier than usual.", "Spin–orbit coupling, left out unless a result names it, is strong in At. In our r²SCAN tests it raised four astatides' formation energies by 0.2 eV per At atom, lowered KAtF₄'s by as much, and narrowed the astatides' gaps by up to 0.9 eV.", "r²SCAN+rVV10 puts Cu's and Ag's filled d levels too high, so such a compound's gap is typically 0.6 to 1.1 eV too narrow, and can close.", "With spin–orbit coupling a gap in r²SCAN+rVV10 is usually too narrow, so it needn't be nearer the real one than the gap without."], "caution": "Some of these results are doubtful; see the notes after them.", "structure": {"cell": {"a": 4.729, "b": 4.923, "c": 10.806, "beta": 90.18}, "sites": [["Ag", "2a", -0.03, -0.0043, 0.1775], ["Ag", "2a", 0.1212, 0.817, 0.4546], ["Ag", "2a", 0.2416, 0, 0.7136], ["Se", "2a", 0.3616, 0.5049, 0.6244], ["At", "2a", 0.2714, 0.495, 0.1018]], "relaxed_in": "r²SCAN+rVV10", "starting_structure": "a guess, made by putting other elements into another crystal's structure, with its cell estimated from like compounds, by learned potentials and a fit to DFT's volumes"}, "values": {"filled_shells": {"Ag 4d": {"electrons_per_atom": 9.9, "centre_eV": -3.93, "lower_mark_eV": -5.1, "upper_mark_eV": -2.5}, "Se 4p": {"electrons_per_atom": 4.8, "centre_eV": -3.04, "lower_mark_eV": -5.6, "upper_mark_eV": -0.6}, "At 6p": {"electrons_per_atom": 5.4, "centre_eV": -2.75, "lower_mark_eV": -4.9, "upper_mark_eV": -0.8}}, "shares_within_0.3_eV_of_the_valence_band_top_percent": {"Se 4p": 41, "At 6p": 28, "Ag 4d": 27, "the rest": 5}, "shares_within_0.3_eV_of_the_conduction_band_bottom_percent": {"Se 4p": 22, "Ag 4d": 10, "At 6p": 10, "the rest": 57}, "shares_of_the_highest_filled_state_percent": {"Se 4p": 36, "At 6p": 34, "Ag 4d": 27, "the rest": 4}, "shares_of_the_lowest_empty_state_percent": {"Se 4p": 27, "Ag 4d": 14, "At 6p": 6, "the rest": 53}}, "ground_state": {"method": "r²SCAN+rVV10", "program": "our DFT code", "energy_above_hull_meV_per_atom": 21, "magnetic_order": "none"}, "notes_on_the_results": {"notes": ["The rest of the states lies in shells that aren't named, such as most elements' outer s, or in no orbital, as between the atoms. At the conduction-band bottom it is so large that the named shells are a poor description. Most metals' empty p shells aren't projected on, so their neighbours' counts and shares take in part of that weight.", "The remaining notes are on the crystal's structure and ground state.", "The crystal's relaxation moved far from the starting structure.", "The crystal's strongest bonds, judged by their lengths, formed layers before its relaxation, and now form a three-dimensional network."]}, "run_times": {"this_property": ["Our DFT code, r²SCAN+rVV10 single point with density of states (10 atoms, 108 k-points, 660-point k-mesh for the density of states): 34 s on 16 vCPUs (AMD EPYC)."]}}